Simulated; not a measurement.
{"property": "migration barrier, by several methods", "host": "GaSb", "host_structure": "zinc-blende", "defect": "interstitial Mn", "charge": 1, "unpaired_electrons": 4, "definition": "The highest point of the lowest path that was found on which the guest can travel without end in at least one direction, counted from the defect's lowest form (a form is a relaxed local minimum), at a fixed charge and spin. As for diffusion in equilibrium, the path needn't pass through that form, though a guest that starts there has to get out of it first. The guest may take a host atom's site while that atom stays beside it (within 3.3 Å for the lowest form, unless the path has a lower one, and about 4.7 Å on the way, or 0.3 Å more in the larger cell). It leaves out the energy to form the defect, and any trapping at others. That path is r²SCAN's, for travel in all three dimensions. A rough first look in r²SCAN tried the charges +2, +1 and 0, and set aside 0, for which it had no lowest form that held its carriers. This one was taken as the lowest of the rest over part of the gap. It needn't be the stable one at a given Fermi level.", "in_every_method": "The structures are r²SCAN's, in fixed supercells on the host's r²SCAN lattice, and the other methods' values are at those. A method shares the doubts of those that it builds on. There is no zero-point, thermal or spin–orbit term, and the two functionals have no added dispersion term. The number of unpaired electrons is held. A charged cell has a uniform background, and no correction, which would nearly cancel in a barrier.", "check_against_measurements": "The measured barriers were of guests and vacancies, mostly in silicon, all under 2.1 eV, and none of a halogen. RPA+ and CCSD(T) came no nearer than r²SCAN. The search can miss a lower form or path, which no later method would mend, and a measured barrier can include trapping or be along a harder direction.", "methods": [{"method": "r²SCAN", "program": "dft", "how": "Plane-wave PAW DFT, on the host's r²SCAN lattice, with the supercell fixed and all atoms free. Forms were relaxed from many starts and joined by climbing-image elastic bands, in r²SCAN at 420 eV, in 64 sites with 2×2×2 k-points. The search then went on from its low forms and hops in 128 sites with one mean-value k-point. In all it took 74 relaxations and 36 bands in r²SCAN. r²SCAN's barrier is from single points on the deciding structures, at 520 eV with 2×2×2 k-points. Those runs were made earlier, and aren't among the times below.", "known_error": "It missed 20 measured barriers in covalent semiconductors by 0.11 eV on average (at worst 0.75 too low).", "barrier_eV": 0.19}, {"method": "HSE06", "program": "dft", "how": "r²SCAN's value, plus the change from r²SCAN to HSE06 in self-consistent single points, in 64 sites at 520 eV with 2×2×2 k-points.", "known_error": "It missed 20 measured barriers in covalent semiconductors by 0.14 eV on average (at worst 0.76 too low).", "barrier_eV": 0.25}, {"method": "RPA+ on r²SCAN's orbitals", "program": "dft", "how": "r²SCAN's value, plus the change from r²SCAN to exact exchange with random-phase correlation and a local short-range correction, evaluated once on r²SCAN's orbitals. That is for the whole cell of 64 sites at 500 eV, without the cores' correlation, at the one k-point (½, ½, 0).", "known_error": "It missed 19 measured barriers in covalent semiconductors by 0.11 eV on average (at worst 0.78 too low). Another k-point moved its change by up to 0.24 eV in a test with a small gap, and by 0.03 or less in four others.", "barrier_eV": 0.24, "each_run_with_its_scf": ["55.6 minutes on 60 vCPUs, with 39 GiB", "61.1 minutes on 60 vCPUs, with 39 GiB"]}, {"method": "RPA+ on HSE06's orbitals", "program": "dft", "how": "HSE06's value, plus the change from HSE06 to exact exchange with random-phase correlation and a local short-range correction, evaluated once on HSE06's orbitals. That is for the whole cell of 64 sites at 500 eV, without the cores' correlation, at the one k-point (½, ½, 0).", "known_error": "It missed 20 measured barriers in covalent semiconductors by 0.11 eV on average (at worst 0.77 too low). Other k-points moved its change by up to 0.05 eV in five hops in Si and Ge.", "barrier_eV": 0.24, "each_run_with_its_scf": ["77.8 minutes on 60 vCPUs, with 57 GiB", "111.9 minutes on 60 vCPUs, with 56 GiB"]}, {"method": "CCSD(T) embedded in RPA+", "program": "dft", "how": "The value in RPA+ on HSE06's orbitals, plus the change when coupled cluster with singles, doubles and perturbative triples replaces it for a region around the defect, in the same cell and at the same k-point. It keeps about 8 to 11 virtual natural orbitals for each occupied one, with an MP2 correction for more. The rest of the crystal stays in RPA+.", "known_error": "It missed 20 measured barriers in covalent semiconductors by 0.11 eV on average (at worst 0.73 too low). A larger region or more virtual orbitals moved it by up to 0.03 eV in five simple closed-shell hops.", "why_null": "It wasn't run, since a region of whole shells, with all the nearest neighbours of the atoms that change, would have over about 33 occupied orbitals, the limit that was set for these machines' memory.", "barrier_eV": null}], "structures": {"about": "r²SCAN's places in the smaller cell, in Å, of the atoms near the change, at the minimum and then at the saddle, where like atoms are paired by nearness. The saddle needn't lie beside the minimum, so the arrows needn't show a single hop, and an atom's periodic image may be nearer to the guest than the place that is shown.", "unit_cell_ang": [[6.132, 0.0, 0.0], [0.0, 6.132, 0.0], [0.0, 0.0, 6.132]], "supercell_ang": [[0.0, 0.0, 12.265], [12.265, 0.0, 0.0], [0.0, 12.265, 0.0]], "atoms": ["Mn 0.00 0.00 0.00 → 0.92 -0.90 -0.90", "Ga 1.45 1.46 -1.44 → 1.42 1.48 -1.40", "Sb -0.14 -0.13 -3.02 → -0.25 -0.12 -3.15", "Sb 3.03 -0.13 0.15 → 3.17 -0.12 0.27", "Sb -0.11 -3.15 0.12 → -0.11 -3.21 0.12", "Ga -1.69 -1.68 -1.50 → -1.73 -1.65 -1.49", "Ga 1.50 -1.67 1.70 → 1.51 -1.65 1.74", "Ga -1.68 1.51 1.70 → -1.63 1.43 1.65", "Sb -0.13 3.03 0.15 → -0.12 2.99 0.13", "Sb -3.15 -0.10 0.12 → -3.17 -0.10 0.11", "Sb -0.10 -0.10 3.18 → -0.09 -0.10 3.18"]}, "run_times": ["r²SCAN single point, in the DFT code, 2 runs (65 atoms): 79 to 97 s each on 16 vCPUs (AMD EPYC).", "HSE06 single point, in the DFT code, 2 runs (65 atoms): 734 to 753 s each on 16 vCPUs (AMD EPYC).", "RPA+ single point on r²SCAN's orbitals, in the DFT code, 2 runs (65 atoms): 3,339 to 3,667 s each on 60 vCPUs (Intel Xeon).", "RPA+ single point on HSE06's orbitals, in the DFT code, 2 runs (65 atoms): 4,669 to 6,717 s each on 60 vCPUs (Intel Xeon)."]}